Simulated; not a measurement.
{"formula": "BeS", "space_group": "P6_3mc", "property": "surface energy and band edges", "of": {"face": "(1 1 -2 3)", "terminations": ["S (out of BeS), with Be (out of BeS) at 0.09 Å, S (out of BeS) at 0.37 Å, BeS at 0.47 Å, Be (out of BeS) at 0.58 Å, S (out of BeS) at 0.73 Å, BeS at 0.84 Å, Be (out of BeS) at 0.95 Å, S (out of BeS) at 1.10 Å and BeS at 1.20 Å beneath it as cut", "Be (out of BeS), with S (out of BeS) at 0.09 Å, Be (out of BeS) at 0.37 Å, S (out of BeS) at 0.46 Å, Be (out of BeS) at 0.73 Å, BeS at 0.84 Å, S (out of BeS) at 0.95 Å, Be (out of BeS) at 1.10 Å and BeS at 1.20 Å beneath it as cut"]}, "method": {"name": "r²SCAN on a slab", "program": "dft"}, "notes": ["The cut isn't flat, but goes round some atoms.", "The cut breaks 13.1 Be–S (2.11 Å) bonds per nm², for the two new faces together.", "The slab's two sides differ, so its energy and stress are their means, and any pair of numbers is in the order of the terminations.", "The slab is bare and stoichiometric. A learned potential (PET-OMat) chose its cut.", "The remaining notes are on the crystal's structure and ground state.", "The gap in r²SCAN is typically 20 to 30% too narrow, by our tests."], "caution": "Some of these results are doubtful; see the notes after them.", "values": {"mean_surface_energy_J_per_m2": null, "ionisation_energy_eV": null, "electron_affinity_eV": null}, "structure": {"cell": {"a": 3.442, "c": 39.393}, "sites": [["Be", "2a", 0, 0, 0], ["Be", "2a", 0, 0, 0.2141], ["Be", "2b", "1/3", "2/3", 0.0714], ["Be", "2b", "1/3", "2/3", 0.2855], ["Be", "2b", "1/3", "2/3", 0.4286], ["Be", "2b", "1/3", "2/3", 0.6428], ["Be", "2b", "1/3", "2/3", 0.857], ["S", "2a", 0, 0, 0.0535], ["S", "2a", 0, 0, 0.2677], ["S", "2b", "1/3", "2/3", 0.1249], ["S", "2b", "1/3", "2/3", 0.339], ["S", "2b", "1/3", "2/3", 0.4821], ["S", "2b", "1/3", "2/3", 0.6963], ["S", "2b", "1/3", "2/3", 0.9107]], "relaxed_in": "r²SCAN", "starting_structure": "a guess, made by putting other elements into another crystal's structure, and relaxing or resizing it with learned potentials", "slab": {"atoms": 252, "thickness_A": 15.4, "surface_cell": {"a": 5.96, "b": 39.84, "gamma": 85.7}}}, "ground_state": {"method": "r²SCAN", "program": "dft", "energy_above_hull_meV_per_atom": 0, "magnetic_order": "none"}, "notes_on_the_results": {"notes": ["As cut, the slab has an electric field inside, from a polar cut or from charge that passes between its sides, and it wasn't relaxed. Another termination of this face needn't have one. Such a field tilts a slab's levels, and makes its energy depend on its thickness. So its figures are unreliable, and none is given as a value."], "on_the_method": {"known_error": "None applies, since it gives no value."}}, "run_times": {"this_property": ["The learned potential PET-OMat, first guess at the structure, which DFT may not use (28 atoms): 14 s on 4 vCPUs (AMD EPYC).", "The learned potential PET-OMat, screening and relaxations of candidate slabs, 8 runs: from 7 s (at most 128 atoms) to 7.8 min (at most 200 atoms, 8 faces) on 16 vCPUs, summing to 19 min.", "r²SCAN relaxation in a fixed cell, 5 runs (cell with vacuum): from 57 s (168 atoms, 3 k-points, 4 steps) to 5.5 min (252 atoms, 7 k-points, 5 steps) on 16 vCPUs (AMD EPYC), summing to 14 min.", "r²SCAN single point, 20 runs: from 8 s (28 atoms, 56 k-points) to 16 min (252 atoms, 20 k-points, cell with vacuum) on 16 vCPUs (AMD EPYC), summing to 1.7 h.", "r²SCAN single point, 4 runs (28 atoms): from 32 s (56 k-points) to 45 s (100 k-points) on 4 vCPUs (AMD EPYC), summing to 2.4 min.", "r²SCAN single point with band energies, 2 runs (252 atoms, cell with vacuum): 6.3 min (4 k-points, bands at 13 k-points) and 15 min (20 k-points, bands at 14 k-points) on 16 vCPUs (AMD EPYC).", "r²SCAN single point with band energies (28 atoms, 36 k-points, bands at 1 k-point): 13 s on 4 vCPUs (AMD EPYC).", "HSE06 single point, 3 runs: from 22 s (28 atoms, 36 k-points) to 13 min (168 atoms, 4 k-points, cell with vacuum) on 16 vCPUs, summing to 20 min.", "Together these used 47 vCPU-hours.", "These runs were for 6 cuts of its faces together."]}}